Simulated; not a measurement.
{"series": "On fluorinated α-Al₂O₃(0001), with 15.3 F per nm², one Al atom takes one PMe₃ after another", "what_changes": "their number", "about": "These values are gathered from the members' own records, and the series may have further members that aren't given here. A pair of members is compared in the methods that have both. The methods disagree on it if two put it in opposite orders, each by more than any stated margin, and it's otherwise too close to tell if one is within that margin. Signs are counted likewise. A percentage is null where the mean size is within the margin. Agreement between methods doesn't show that they're right.", "quantities": [{"quantity": "the energy of the whole removal from this site, in eV", "methods_and_checks": ["A model of a step in thermal atomic layer etching. Materials and reagents are varied systematically, so this pair needn't be a known or workable etch. Each value is the energy of its equation's right side less the left, so a large positive one is a very unfavourable step. What isn't in square brackets is a gas. Each gas is the one written molecule, though some would condense or form dimers, as those of Al and Ga do strongly. Plane-wave PAW DFT, with no zero-point terms. Learned potentials proposed the structures, r²SCAN+rVV10 converged them, and any other method is a single point on those. RPBE has no dispersion term, so can put a state that dispersion binds, as it does a large adsorbed molecule, far too high. This sort of step hasn't been checked against measurements on surfaces. With two or more ligands on the atom, one search alone can miss a far lower form. "], "members": [{"member": "1", "note": "[surface] + PMe₃ → [vacancy] + AlF₃(PMe₃). Its own record lists a doubt.", "r²SCAN+rVV10": 3.18, "HSE06-D3(BJ)": 2.93, "rev-vdW-DF2": 2.5, "RPBE": 1.14, "ωB97M-V": 3.14}, {"member": "2", "note": "[surface] + 2 PMe₃ → [vacancy] + AlF₃(PMe₃)₂. Its own record lists a doubt.", "r²SCAN+rVV10": 2.53, "HSE06-D3(BJ)": 2.3, "rev-vdW-DF2": 1.94, "RPBE": 0.84, "ωB97M-V": 2.55}], "agreement": {"margin": 0.03, "all methods but RPBE": {"on_each_member's_sign": {"agree": 2, "disagree": 0}, "on_each_pair's_order": {"agree": 1, "disagree": 0}}, "all methods": {"on_each_member's_sign": {"agree": 2, "disagree": 0}, "on_each_pair's_order": {"agree": 1, "disagree": 0}}, "HSE06-D3(BJ) against r²SCAN+rVV10": {"on_each_member's_sign": {"agree": 2, "disagree": 0}, "on_each_pair's_order": {"agree": 1, "disagree": 0}, "mean_difference": -0.24, "mean_absolute_difference_as_percent_of_the_mean_size": 8.4, "mean_absolute_difference_in_changes_between_members_as_percent_of_their_mean_size": 3.1}, "rev-vdW-DF2 against r²SCAN+rVV10": {"on_each_member's_sign": {"agree": 2, "disagree": 0}, "on_each_pair's_order": {"agree": 1, "disagree": 0}, "mean_difference": -0.635, "mean_absolute_difference_as_percent_of_the_mean_size": 22.2, "mean_absolute_difference_in_changes_between_members_as_percent_of_their_mean_size": 13.8}, "ωB97M-V against r²SCAN+rVV10": {"on_each_member's_sign": {"agree": 2, "disagree": 0}, "on_each_pair's_order": {"agree": 1, "disagree": 0}, "mean_difference": -0.01, "mean_absolute_difference_as_percent_of_the_mean_size": 1.1, "mean_absolute_difference_in_changes_between_members_as_percent_of_their_mean_size": 9.2}, "RPBE against r²SCAN+rVV10": {"on_each_member's_sign": {"agree": 2, "disagree": 0}, "on_each_pair's_order": {"agree": 1, "disagree": 0}, "mean_difference": -1.86, "mean_absolute_difference_as_percent_of_the_mean_size": 65.3, "mean_absolute_difference_in_changes_between_members_as_percent_of_their_mean_size": 53.8}}}]}